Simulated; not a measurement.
{"formula": "La5In3S", "space_group": "P-1", "property": "Bader charges", "method": {"name": "r²SCAN, with Bader's analysis of the density", "program": "our DFT code", "known_error": "In our tests on over 100 crystals, our DFT code's and VASP's mean charges of an element differed by 0.01 e in the median, and by about 0.3 e at most, in perchlorates, where our DFT code's match a calculation with all the electrons."}, "notes": ["Sites are numbered by element in the order of the structure's list, and are given only where an element's atoms differ by 0.05 e or more.", "A Bader charge is not an oxidation state: in a salt it's usually smaller, and in an alloy it also counts how the atoms share the space.", "Our own script averages the atoms' charges, and gives any maximum of the density on a bond between two like atoms of a non-metal or metalloid to those atoms.", "Electrons between the atoms, as in an electride, count as an atom's unless the density has a maximum there."], "caution": "The crystal's structure or ground state is in some doubt; see the notes after the results.", "structure": {"cell": {"a": 6.794, "b": 9.763, "c": 9.792, "alpha": 119.91, "beta": 90.85, "gamma": 91.63}, "sites": [["La", "2i", 0.0163, 0.3141, 0.6775], ["La", "2i", 0.2397, 0.7558, 0.0007], ["La", "2i", 0.2448, 0.9961, 0.754], ["La", "2i", 0.2644, 0.2445, 0.241], ["La", "2i", 0.4844, 0.3492, 0.6488], ["In", "2i", 0.1935, 0.5993, 0.5931], ["In", "2i", 0.2886, 0.9913, 0.3958], ["In", "2i", 0.2922, 0.403, 1.0017], ["S", "1a", 0, 0, 0], ["S", "1d", 0.5, 0, 0]], "relaxed_in": "r²SCAN", "starting_structure": "a guess, made by putting other elements into another crystal's structure, and relaxing or resizing it with learned potentials"}, "values": {"mean_charges_e": {"La": 1.22, "In": -1.56, "S": -1.44}, "charges_of_unlike_sites_e": {"La1": 0.98, "La2": 1.39, "La3": 1.39, "La4": 1.37, "La5": 0.99}, "mean_basin_volumes_Å3": {"La": 26.9, "In": 40.5, "S": 25.3}}, "ground_state": {"method": "r²SCAN", "program": "our DFT code", "energy_above_hull_meV_per_atom": 14, "magnetic_order": "ferromagnetic", "kind_of_order_is_decided_in_this_method": false}, "notes_on_the_results": {"notes": ["The remaining notes are on the crystal's structure and ground state.", "The magnetic order is undecided, since the lowest states are too close to rank with confidence. DFT often gives a metal weak moments that the real one lacks, so this one's may not be real."]}, "run_times": {"this_property": ["Our DFT code, r²SCAN single point with Bader charges (18 atoms, 180 k-points, spin-polarised): 4.8 min on 16 vCPUs (AMD EPYC)."]}}